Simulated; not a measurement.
{"formula": "Y7MnBr12", "space_group": "R-3", "property": "orbital make-up of the electronic states", "method": {"name": "r²SCAN+rVV10, with Löwdin's projections of the states", "program": "our DFT code", "known_error": "In our tests on 61 crystals, our DFT code and VASP agreed within 0.05 eV on a centre and 1 point on a share nine times in ten, but another choice of orbitals often changes a share by 10 to 60% of itself, and typically moves a centre by 0.1 eV, or by 0.3 for an early metal's d and 0.7 for a metal's p."}, "notes": ["Our DFT code projects the states on free atoms' orbitals, made orthogonal by Löwdin's method, and our own script averages over energy, so counts and shares are approximate.", "A shell's centre is the mean energy of the middle 80% of its filled states, over all its element's atoms, and its marks are the means around their 10% and 90% points. Its count includes its share of the bonds, so a formally empty shell has one too.", "Energies are from the valence-band top, and states are counted down to −12 eV, or −17 for Y 4d and Br 4p. A shell may have gaps between its marks, so its centre is a mean and needn't be a level. Weight in a distant band can pull a mark far out, and the centre too.", "The shares of the highest filled and the lowest empty state are means over any states that are degenerate with them. Those within 0.3 eV can differ, since a flatter band nearby can outweigh that state.", "The rest of the states lies in shells that aren't named, such as most elements' outer s, or in no orbital, as between the atoms. Most metals' empty p shells aren't projected on, so their neighbours' counts and shares take in part of that weight.", "The d shell of Y is wide enough to take in part of the neighbours' states, so its weight in the filled states can be too high.", "These states are calculated without spin–orbit coupling, which would split Br 4p.", "The remaining notes are on the crystal's structure and ground state.", "Without a U, the gap in r²SCAN+rVV10 of a compound with moments on an open d shell can be several times too narrow.", "r²SCAN+rVV10 can choose the wrong magnetic order, or give one to a crystal that really has none."], "values": {"filled_shells": {"Y 4d": {"electrons_per_atom": 1.8, "centre_eV": -2.82, "lower_mark_eV": -6.0, "upper_mark_eV": -0.1}, "Mn 3d": {"electrons_per_atom": 5.6, "centre_eV": -2.44, "lower_mark_eV": -3.0, "upper_mark_eV": -1.1}, "Br 4p": {"electrons_per_atom": 5.4, "centre_eV": -5.22, "lower_mark_eV": -6.2, "upper_mark_eV": -4.2}}, "shares_within_0.3_eV_of_the_valence_band_top_percent": {"Y 4d": 71, "Br 4p": 8, "Mn 3d": 1, "the rest": 20}, "shares_within_0.3_eV_of_the_conduction_band_bottom_percent": {"Y 4d": 81, "Br 4p": 10, "Mn 3d": 3, "the rest": 6}, "shares_of_the_highest_filled_state_percent": {"Y 4d": 70, "Br 4p": 9, "the rest": 21}, "shares_of_the_lowest_empty_state_percent": {"Y 4d": 81, "Br 4p": 11, "the rest": 8}}, "structure": {"cell": {"a": 14.518, "c": 10.087}, "sites": [["Y", "3a", 0, 0, 0], ["Y", "18f", 0.045, 0.1673, 0.3516], ["Mn", "3b", 0, 0, 0.5], ["Br", "18f", 0.0171, 0.5871, 0.1589], ["Br", "18f", 0.049, 0.1787, 0.8432]], "relaxed_in": "r²SCAN+rVV10", "starting_structure": "a guess, made by putting other elements into another crystal's structure, and relaxing or resizing it with learned potentials"}, "ground_state": {"method": "r²SCAN+rVV10", "program": "our DFT code", "energy_above_hull_meV_per_atom": 32, "magnetic_order": "antiferromagnetic"}, "run_times": {"this_property": ["Our DFT code, r²SCAN+rVV10 single point with density of states (40 atoms, 3×3×3 k-mesh, 6×6×6 k-mesh for the density of states, spin-polarised): 3.8 min on 16 vCPUs (Intel Xeon)."]}}